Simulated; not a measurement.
{"formula": "Y3Rh2Sn3", "space_group": "Cmcm", "property": "orbital make-up of the electronic states", "method": {"name": "r²SCAN, with Löwdin's projections of the states", "program": "our DFT code", "known_error": "In our tests on 61 crystals, our DFT code and VASP agreed within 0.05 eV on a centre and 1 point on a share nine times in ten, but another choice of orbitals often changes a share by 10 to 60% of itself, and typically moves a centre by 0.1 eV, or by 0.3 for an early metal's d and 0.7 for a metal's p."}, "notes": ["Our DFT code projects the states on free atoms' orbitals, made orthogonal by Löwdin's method, and our own script averages over energy, so counts and shares are approximate.", "A shell's centre is the mean energy of the middle 80% of its filled states, over all its element's atoms, and its marks are the means around their 10% and 90% points. Its count includes its share of the bonds, so a formally empty shell has one too.", "Energies are from the Fermi level, and states are counted down to −12 eV, or −17 for Y 4d, Sn 5s and Sn 5p. A shell may have gaps between its marks, so its centre is a mean and needn't be a level. Weight in a distant band can pull a mark far out, and the centre too.", "Densities of states are of both spins, and are converged to about 5%, except beside narrow peaks and in dips. Those at the Fermi level are averaged over about 0.1 eV, so beside a steep edge they take in its tail.", "The rest of the states lies in shells that aren't named, such as most elements' outer s, or in no orbital, as between the atoms. Most metals' empty p shells aren't projected on, so their neighbours' counts and shares take in part of that weight.", "The d shell of Y is wide enough to take in part of the neighbours' states, so its weight in the filled states and at the Fermi level can be too high.", "These states are calculated without spin–orbit coupling, which would split Sn 5p."], "structure": {"cell": {"a": 4.533, "b": 10.836, "c": 15.025}, "sites": [["Y", "4c", 0, 0.1518, 0.25], ["Y", "8f", 0, 0.4255, 0.1106], ["Rh", "8f", 0, 0.2965, 0.6073], ["Sn", "4c", 0, 0.8554, 0.25], ["Sn", "8f", 0, 0.1331, 0.0349]], "relaxed_in": "r²SCAN", "starting_structure": "a guess, made by putting other elements into another crystal's structure, and relaxing or resizing it with learned potentials"}, "values": {"filled_shells": {"Y 4d": {"electrons_per_atom": 2.0, "centre_eV": -2.11, "lower_mark_eV": -6.2, "upper_mark_eV": -0.3}, "Rh 4d": {"electrons_per_atom": 8.5, "centre_eV": -2.33, "lower_mark_eV": -3.7, "upper_mark_eV": -1.1}, "Sn 5s": {"electrons_per_atom": 1.3, "centre_eV": -7.75, "lower_mark_eV": -9.1, "upper_mark_eV": -4.2}, "Sn 5p": {"electrons_per_atom": 2.9, "centre_eV": -2.64, "lower_mark_eV": -4.8, "upper_mark_eV": -0.6}}, "states_at_the_fermi_level_per_eV_per_atom": 0.53, "mean_states_per_eV_per_atom_in_ranges_from_the_fermi_level": {"−1.5 to 0 eV": 0.72, "−0.3 to 0 eV": 0.6, "0 to 0.3 eV": 0.51, "0 to 1.5 eV": 0.54}, "shares_at_the_fermi_level_percent": {"Y 4d": 42, "Sn 5p": 26, "Rh 4d": 23, "Sn 5s": 2, "the rest": 8}, "states_at_the_fermi_level_per_eV_per_atom_of_its_element": {"Y 4d": 0.59, "Rh 4d": 0.48, "Sn 5s": 0.024, "Sn 5p": 0.36}}, "ground_state": {"method": "r²SCAN", "program": "our DFT code", "energy_above_hull_meV_per_atom": 5, "magnetic_order": "none"}, "notes_on_the_results": {"notes": ["Within 1.5 eV of the Fermi level the density of states, per eV and atom and averaged over about 0.1 eV, is highest (0.98) at +1.15 eV. It stays above half of that from +0.78 to +1.38 eV. Within 1.5 eV of the Fermi level it is lowest (0.28) at the upper end of that range."]}, "run_times": {"this_property": ["Our DFT code, r²SCAN single point with density of states (16 atoms, 243 k-points, 1,280-point k-mesh for the density of states): 60 s on 16 vCPUs (AMD EPYC)."]}}